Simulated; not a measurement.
{"series": "Single impacts of Ar on Si(100)-(2×1), with one H on each dimer atom, along the normal, aimed at a point 0.1 Å from the highest Si atom", "what_changes": "the impact's energy", "about": "These values are gathered from the members' own records, and the series may have further members that aren't given here. A pair of members is compared in the methods that have both. The methods disagree on it if two put it in opposite orders, each by more than any stated margin, and it's otherwise too close to tell if one is within that margin. Signs are counted likewise. A percentage is null where the mean size is within the margin. Agreement between methods doesn't show that they're right.", "quantities": [{"quantity": "the share of its energy that the projectile takes away, in %", "methods_and_checks": ["Each value is from one trajectory of a neutral atom into a slab at rest, by Born–Oppenheimer dynamics in VASP in the functional that is named. It hasn't been checked against measurements. The periodic cells are small, which can change what leaves and the damage. Such cells were tested against much larger ones with Ar, on a learned potential. Where either cell lost an atom off its top, both lost as many in about 70%. The counts of broken bonds differed by 28% of their mean. Bonds are judged by distance."]}, {"quantity": "the projectile's greatest depth beneath the host's highest atom, in Å", "methods_and_checks": ["Each value is from one trajectory of a neutral atom into a slab at rest, by Born–Oppenheimer dynamics in VASP in the functional that is named. It hasn't been checked against measurements."]}, {"quantity": "the greatest kinetic energy of any of the slab's atoms, in eV", "methods_and_checks": ["Each value is from one trajectory of a neutral atom into a slab at rest, by Born–Oppenheimer dynamics in VASP in the functional that is named. It hasn't been checked against measurements."]}, {"quantity": "the potential energy at the step with the greatest force on the projectile, in eV", "methods_and_checks": ["Single points in VASP on structures from one r²SCAN trajectory for each member, counted from the slab at rest and the projectile far away. All the methods share those structures, and what an impact leaves is partly chance, so their agreement doesn't make a jump between members a trend. No such energy has been checked against a measurement."], "agreement": {"margin": 0.2, "all methods": {"on_each_pair's_order": {"agree": 6, "disagree": 0}}, "r²SCAN+rVV10 against r²SCAN": {"on_each_pair's_order": {"agree": 6, "disagree": 0}, "mean_difference": -0.167, "mean_absolute_difference_as_percent_of_the_mean_size": 1.2}, "PBEsol against r²SCAN": {"on_each_pair's_order": {"agree": 6, "disagree": 0}, "mean_difference": -0.735, "mean_absolute_difference_as_percent_of_the_mean_size": 5.4}, "RPBE against r²SCAN": {"on_each_pair's_order": {"agree": 6, "disagree": 0}, "mean_difference": 0.42, "mean_absolute_difference_as_percent_of_the_mean_size": 3.1}, "HSE06 against r²SCAN": {"on_each_pair's_order": {"agree": 3, "disagree": 0}, "mean_difference": 0.08, "mean_absolute_difference_as_percent_of_the_mean_size": 0.7}}}, {"quantity": "the lasting energy of the relaxed slab and of all that left it, in eV"}]}